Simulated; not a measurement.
{"formula": "FrFe2Se3", "space_group": "Cmcm", "property": "effective masses", "method": {"name": "r²SCAN+rVV10 without spin–orbit coupling or phonons, as the bare bands' conductivity masses, averaged over each edge's carriers at 300 K", "program": "The DFT code and BoltzTraP2 26.3.1"}, "notes": ["A carrier's mass is the harmonic mean over directions.", "The distance to the next band is the least at one k-point, among the states within 0.1 eV of the edge.", "The masses are averaged over magnetic domains.", "Spin–orbit coupling splits a degenerate valence top, and can make the holes' density-of-states mass lighter.", "The moments are held in their order, which a real crystal may have lost at 300 K. Another order, even of nearly the same energy, can halve or double a heavy mass.", "The remaining notes are on the crystal's structure and ground state.", "Nearly all the compounds of Fr from which the hull is built are copies of like elements' compounds, so a missing competing phase is likelier than usual.", "Without a U, the gap in r²SCAN+rVV10 of a compound with moments on an open d shell can be several times too narrow.", "r²SCAN+rVV10 can choose the wrong magnetic order, or give one to a crystal that really has none."], "caution": "Some of these results are doubtful; see the notes after them.", "structure": {"cell": {"a": 9.871, "b": 11.969, "c": 5.75}, "sites": [["Fr", "4c", 0, 0.1605, 0.25], ["Fe", "8e", 0.3638, 0, 0], ["Se", "4c", 0, 0.6213, 0.25], ["Se", "8g", 0.2343, 0.8885, 0.25]], "relaxed_in": "r²SCAN+rVV10", "starting_structure": "a guess, made by putting other elements into another crystal's structure, with its cell estimated from like compounds, by learned potentials and a fit to DFT's volumes"}, "values": {"electron_mass_mₑ": 5.0, "electron_masses_by_direction_mₑ": {"along c": 3.6, "along b": 5.7, "along a": 6.7}, "electron_density_of_states_mass_mₑ": 7.6, "effective_density_of_conduction_states_at_300_K_per_cm3": 5.3e+20, "distance_to_the_next_conduction_band_of_its_spin_eV": 0.0, "hole_mass_mₑ": 3.4, "hole_masses_by_direction_mₑ": {"along c": 1.7, "along b": 6.9, "along a": 7.1}, "hole_density_of_states_mass_mₑ": 4.8, "effective_density_of_valence_states_at_300_K_per_cm3": 2.7e+20, "distance_to_the_next_valence_band_of_its_spin_eV": 0.0}, "ground_state": {"method": "r²SCAN+rVV10", "program": "dft", "energy_above_hull_meV_per_atom": 0, "magnetic_order": "antiferromagnetic"}, "notes_on_the_results": {"notes": ["Two bands of one spin meet at the valence top, to within 5 meV.", "The magnetic cell is twice as large as the crystal's primitive cell. That folds the bands, so the next band can be the same one, brought from another wavevector."], "on_the_method": {"known_error": "We have no test on magnets or on bands as narrow as its electrons' and holes', whose masses depend strongly on the functional, and whose real carriers often hop as small polarons."}}, "run_times": {"this_property": ["r²SCAN+rVV10 single point with band energies, 9 runs (24 atoms, 60 k-points, spin-polarised): from 2.4 min (bands at 32 k-points) to 14 min (bands at 259 k-points) on 16 vCPUs (Intel Xeon), summing to 56 min.", "BoltzTraP2, band interpolation and Boltzmann transport (24 atoms, 40 bands, 580 irreducible k-points): 33 s on 4 vCPUs (AMD EPYC).", "Together these used 15 vCPU-hours."]}}